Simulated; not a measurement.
{"title": "Diffusion of S through NiSi, as an interstitial", "series": ["Light impurities in NiSi, between the sites", "S in silicides, between the sites"], "method": "Plane-wave PAW DFT in VASP 6.6.1, in a neutral periodic cell of the ideal crystal, of fixed size, with no spin–orbit coupling. The supercells have no spin, though PBEsol tested the guest's main structures for a moment. The learned potentials PET-MAD-S 1.6 and PET-OMat-S 1.0 proposed structures and shaped the optimiser's steps, and give none of the values. r²SCAN relaxed them with quicker settings: a coarse 2×2×2 k-mesh, a smearing of 0.2 eV, a cutoff of 400 eV, and softer PAW datasets, some with fewer semicore shells. Those also gave the guest's force constants, by central differences with the host held still. Its final energies are single points at 500 eV, with the recommended or harder datasets, on a 5×5×5 mesh in the coarse mesh's density (Harris's energy), extrapolated from a smearing of 0.1 eV to none. For those each structure was given any symmetry that it had within 0.1 Å, and stretched to those datasets' lattice, which was relaxed at 800 eV. r²SCAN+rVV10, PBEsol and RPBE gave single points at those structures on the coarse mesh, stretched to each one's own lattice (for r²SCAN+rVV10 only to first order, by the pressure), and take r²SCAN's correction for the mesh and its force constants. Each relaxed its own gases and elements.", "search": "Between them the potentials found 55 forms and tried 171 paths. r²SCAN's runs on those that could matter numbered 78 for single points, 1 for relaxations and 12 for searches for saddles. Each new saddle that converged was followed down to its ends. Twenty random cases were searched again, harder and from another seed but with the same potentials. They gave no path that was over 0.02 eV (1%) lower. The guest may push out a host atom that stays near, but the crystal has no other defect. In a real film, grain boundaries are often much faster than the lattice.", "definitions": "A migration barrier is the highest saddle of the lowest path found on which the guest can travel without end in those directions, over its lowest form. Directions are on the conventional cell's three axes. The diffusivity is a lone interstitial's, from harmonic transition-state theory for each hop found, summed over the crystal's network of them. It counts only the guest's own vibrations, and leaves out the host's, tunnelling, recrossing, expansion, melting and changes of phase. The theory fails where a barrier is under a few kT, and an error of 0.1 eV is 0.75 decades at 400 °C. The activation energy and D₀ are those of the tangent to ln D against 1/kT. The permeability is the interstitials' steady flux times a film's thickness, with 1 bar of each named gas on one side and no guest on the other. It assumes a dilute solution, surfaces in equilibrium with the gases, and that no compound of the guest forms, so under a reactive gas it's only a coefficient, to be scaled down to the guest's real activity. A relaxation volume is the defect's swelling of the crystal at a fixed shape: the rise in the cell's pressure times its volume, over the bulk modulus for an even scaling of the perfect crystal. A free crystal's can differ much where the crystal is anisotropic or its atoms shift under pressure, and a small one even in sign. The strain energy is roughly what the even swelling would release, and hasn't been taken off.", "known_errors": "We found no sound measurement for this sort of guest and host, so these values are unchecked. In tests, a still finer mesh moved barriers by up to 0.04 eV (3%) in eight cases, harder datasets at 600 eV by up to 0.01 eV (1%) in six, and a self-consistent density by as much in five. The fine mesh's own correction can be 0.2 eV (about 10%), so the path that the coarse one chose may not be quite the lowest. The cell's size wasn't tested. Relaxation volumes come from the coarse mesh, and were up to 12% off for five interstitials, and probably about 20% for copper's vacancy, though one doubtful test gave 50%. A hop that seemed to lie well under the highest had only one single point, which can miss its top.", "doubts": ["Some of these results are doubtful; see the notes after them."], "host": {"name": "NiSi", "structure": "MnP type", "space_group": "Pnma (62)", "r²SCAN lattice constants, Å": [5.109, 3.343, 5.572], "r²SCAN bulk modulus, under a uniform stretch with no relaxation, GPa": 191, "supercell": "96 sites, about 11 Å or more from their images", "formation energy, eV per atom": {"r²SCAN": -0.48, "r²SCAN+rVV10": -0.49, "PBEsol": -0.59, "RPBE": -0.47}, "r²SCAN mean Bader charges, e": {"Ni": -0.55, "Si": 0.55}}, "traps": "In r²SCAN, the Ni vacancy binds this guest by 2.08 eV. In r²SCAN, the Si vacancy binds this guest by 4.16 eV. With vacancies in equilibrium, r²SCAN has at most about 10^-19 of the guests as interstitials at 400 °C. So a measured diffusivity would be that much lower, unless the guest moves faster with vacancies, which wasn't calculated. Such traps lower the effective diffusivity, but not the steady permeation by interstitials.", "values": {"migration barrier along [0 1 0], eV": {"note": "In PBEsol this barrier is an estimate, as the highest hop there has no final energy. That hop keeps its height, with the quicker settings, relative to the nearest saddle in energy that has one.", "static": {"r²SCAN": 1.45, "r²SCAN+rVV10": 1.46, "PBEsol": 1.37, "RPBE": 1.19}, "with zero-point energies": {"r²SCAN": 1.43, "r²SCAN+rVV10": 1.44, "PBEsol": 1.38, "RPBE": 1.19}}, "migration barrier within the (1 0 0) plane, eV": {"static": {"r²SCAN": 1.48, "r²SCAN+rVV10": 1.51, "PBEsol": 1.48, "RPBE": 1.3}, "with zero-point energies": {"r²SCAN": 1.48, "r²SCAN+rVV10": 1.51, "PBEsol": 1.48, "RPBE": 1.3}}, "migration barrier in all three dimensions, eV": {"static": {"r²SCAN": 1.56, "r²SCAN+rVV10": 1.6, "PBEsol": 1.55, "RPBE": 1.37}, "with zero-point energies": {"r²SCAN": 1.56, "r²SCAN+rVV10": 1.59, "PBEsol": 1.54, "RPBE": 1.36}}, "agreement": "r²SCAN, r²SCAN+rVV10, PBEsol and RPBE put the lowest static barrier from 1.19 to 1.46 eV, a spread of 19% of r²SCAN's value.", "diffusivity in the fastest direction": {"direction, in r²SCAN at 400 °C": "along [0 1 0]", "log₁₀ D, with D in m²/s": {"100 °C": {"r²SCAN": -26.0, "r²SCAN+rVV10": -26.3, "PBEsol": -25.5, "RPBE": -23.1}, "400 °C": {"r²SCAN": -17.4, "r²SCAN+rVV10": -17.6, "PBEsol": -17.2, "RPBE": -15.9}, "800 °C": {"r²SCAN": -13.4, "r²SCAN+rVV10": -13.6, "PBEsol": -13.3, "RPBE": -12.5}}, "activation energy at 400 °C, eV": {"r²SCAN": 1.43, "r²SCAN+rVV10": 1.45, "PBEsol": 1.39, "RPBE": 1.21}, "log₁₀ D₀ at 400 °C, with D₀ in m²/s": {"r²SCAN": -6.7, "r²SCAN+rVV10": -6.8, "PBEsol": -6.8, "RPBE": -6.8}}, "diffusivity in the slowest direction": {"direction, in r²SCAN at 400 °C": "along [1 0 0]", "log₁₀ D, with D in m²/s": {"100 °C": {"r²SCAN": -27.5, "r²SCAN+rVV10": -28.0, "PBEsol": -27.3, "RPBE": -24.9}, "400 °C": {"r²SCAN": -18.2, "r²SCAN+rVV10": -18.5, "PBEsol": -18.1, "RPBE": -16.8}, "800 °C": {"r²SCAN": -14.0, "r²SCAN+rVV10": -14.1, "PBEsol": -13.9, "RPBE": -13.1}}, "activation energy at 400 °C, eV": {"r²SCAN": 1.53, "r²SCAN+rVV10": 1.57, "PBEsol": 1.52, "RPBE": 1.34}, "log₁₀ D₀ at 400 °C, with D₀ in m²/s": {"r²SCAN": -6.7, "r²SCAN+rVV10": -6.7, "PBEsol": -6.7, "RPBE": -6.7}}, "log₁₀ of the permeability in the fastest direction, in atoms m⁻¹ s⁻¹": {"under S₂": {"100 °C": {"r²SCAN": -42.6, "r²SCAN+rVV10": -40.9, "PBEsol": -35.6, "RPBE": -39.0}, "400 °C": {"r²SCAN": -16.0, "r²SCAN+rVV10": -15.1, "PBEsol": -12.2, "RPBE": -14.1}, "800 °C": {"r²SCAN": -3.6, "r²SCAN+rVV10": -3.0, "PBEsol": -1.2, "RPBE": -2.4}}, "under H₂S and H₂": {"100 °C": {"r²SCAN": -50.5, "r²SCAN+rVV10": -48.8, "PBEsol": -45.5, "RPBE": -46.4}, "400 °C": {"r²SCAN": -19.4, "r²SCAN+rVV10": -18.4, "PBEsol": -16.7, "RPBE": -17.2}, "800 °C": {"r²SCAN": -4.8, "r²SCAN+rVV10": -4.2, "PBEsol": -3.1, "RPBE": -3.4}}}}, "the lowest form, in r²SCAN": {"form": "The guest is on a site of Ni, 0.63 Å from its centre. An atom of Ni (2.2 Å from the guest) lies off the sites, or shares one.", "guest's nearest atoms' distances, Å": {"Ni": [2.21, 2.26], "Si": [2.21, 2.21, 2.38, 2.54]}, "guest's Bader charge, e": -1.33, "guest's Bader volume, Å³": 16.7, "quanta of the guest's vibrations, meV": [25, 42, 44], "relaxation volume, Å³": 19.2, "strain energy of the fixed cell, eV": 0.19, "atoms around the guest (x y z from it, Å)": "Ni 1.33 0.00 1.76; Si -0.69 1.92 -0.85; Si -0.69 -1.92 -0.85; Ni -2.26 0.00 -0.09; Si 1.33 0.00 -1.97; Si -1.26 0.00 2.21; Ni 2.89 0.00 -0.18; Si 1.91 2.00 1.20; Si 1.91 -2.00 1.20; Ni 0.16 1.85 2.79; Ni 0.16 -1.85 2.79; Ni 0.21 1.74 -2.96; Ni 0.21 -1.74 -2.96; Ni 0.26 -3.41 0.56; Ni 0.26 3.41 0.56"}, "the highest saddle for travel along [0 1 0], in r²SCAN": {"on a hop in which": "the guest moves 2.37 Å and an atom of Si moves 1.73 Å", "form": "The guest lies 1.24 Å from the nearest site, which is one of Si. Site with no atom of its own within 0.7 Å: Si (1.2 Å from the guest). An atom of Si (2.1 Å from the guest) lies off the sites, or shares one.", "guest's nearest atoms' distances, Å": {"Ni": [2.04, 2.3, 2.31, 2.33], "Si": [2.13, 2.5, 2.66]}, "guest's Bader charge, e": -1.04, "guest's Bader volume, Å³": 14.6, "quanta of the guest's vibrations across the path, meV": [36, 47], "relaxation volume, Å³": 20.2, "strain energy of the fixed cell, eV": 0.21, "atoms around the guest (x y z from it, Å)": "Ni -0.94 1.81 -0.09; Si 0.20 -1.20 1.75; Ni -0.89 -2.12 -0.11; Ni -0.78 -0.27 -2.16; Ni 1.73 1.47 0.55; Si 0.86 1.57 -1.74; Si -2.56 -0.25 -0.67; Si 0.91 -2.02 -1.62; Si 2.67 -0.32 -0.65; Ni 1.86 -2.15 0.61; Si -1.71 1.47 2.14; Ni 1.79 -0.25 -2.84; Ni 1.86 -0.29 2.83; Si 0.14 3.16 1.30"}, "the highest saddle for travel within the (1 0 0) plane, in r²SCAN": {"on a hop in which": "an atom of Ni moves 1.99 Å", "form": "The guest lies 1.08 Å from the nearest site, which is one of Ni. Site with no atom of its own within 0.7 Å: Ni (1.1 Å from the guest). An atom of Ni (2.2 Å from the guest) lies off the sites, or shares one.", "guest's nearest atoms' distances, Å": {"Si": [2.09, 2.59, 2.65, 2.69], "Ni": [2.15, 2.18, 2.2]}, "guest's Bader charge, e": -1.05, "guest's Bader volume, Å³": 15.5, "quanta of the guest's vibrations, meV": [37, 43, 50], "relaxation volume, Å³": 22.5, "strain energy of the fixed cell, eV": 0.26, "atoms around the guest (x y z from it, Å)": "Si -2.03 0.07 -0.46; Ni 0.16 -1.80 -1.18; Ni 0.17 1.86 -1.11; Ni 0.66 -0.89 1.90; Si 1.06 0.04 -2.36; Si 1.86 1.82 0.49; Si 1.97 -1.80 0.37; Si -0.75 1.61 2.42; Ni -2.50 0.09 1.81; Si -1.20 -1.77 2.32; Ni 2.83 0.11 1.73; Ni 0.16 -3.27 1.05; Ni -2.49 -1.68 -1.74; Ni 0.18 3.31 1.12"}, "the highest saddle for travel in all three dimensions, in r²SCAN": {"on a hop in which": "the guest moves 2.09 Å and an atom of Ni moves 1.76 Å", "form": "The guest lies 1.06 Å from the nearest site, which is one of Ni. Site with no atom of its own within 0.7 Å: Ni (1.1 Å from the guest). An atom of Ni (2.1 Å from the guest) lies off the sites, or shares one.", "guest's nearest atoms' distances, Å": {"Ni": [2.08, 2.2, 2.51], "Si": [2.13, 2.22, 2.32]}, "guest's Bader charge, e": -1.38, "guest's Bader volume, Å³": 16.0, "quanta of the guest's vibrations, meV": [31, 45, 49], "relaxation volume, Å³": 22.4, "strain energy of the fixed cell, eV": 0.26, "atoms around the guest (x y z from it, Å)": "Ni -0.55 1.89 -0.67; Si 0.89 -1.03 -1.64; Ni -0.10 -0.80 2.05; Si -2.06 -0.68 0.47; Si 1.50 1.09 1.39; Ni -0.16 -2.50 -0.15; Ni 2.45 1.06 -0.84; Si -1.23 1.02 -2.61; Si 1.56 -2.37 1.39; Ni -2.86 1.08 -0.84; Ni -0.08 2.75 1.99; Si 3.32 -0.63 0.44; Si 1.10 2.90 -1.47"}, "path": {"about": "These hops can be repeated without end, with any steps between forms that differ by under 0.35 Å, which are taken to have no barrier and aren't listed. Energies here are r²SCAN's with the quicker settings, which can be 0.1 eV or more off, over form A, which is the lowest. A form with no energy wasn't fully relaxed in DFT, and its shape may be a learned potential's.", "forms": {"A": {"energy, eV": 0.0, "form": "The guest is on a site of Ni, 0.63 Å from its centre. An atom of Ni (2.2 Å from the guest) lies off the sites, or shares one.", "guest's nearest atoms' distances, Å": {"Ni": [2.21, 2.26], "Si": [2.21, 2.21, 2.38, 2.54]}}, "B": {"energy, eV": null, "form": "The guest is on a site of Si, 0.58 Å from its centre. An atom of Si (2.2 Å from the guest) lies off the sites, or shares one.", "guest's nearest atoms' distances, Å": {"Ni": [2.16, 2.16, 2.41, 2.44], "Si": [2.22, 2.32]}}, "C": {"energy, eV": null, "form": "The guest is on a site of Si, 0.68 Å from its centre. An atom of Si (2.2 Å from the guest) lies off the sites, or shares one.", "guest's nearest atoms' distances, Å": {"Ni": [2.12, 2.26, 2.28, 2.35, 2.65], "Si": [2.2, 2.55]}}, "D": {"energy, eV": null, "form": "The guest lies 1.2 Å from the nearest site, which is one of Si. Site with no atom of its own within 0.7 Å: Si (1.2 Å from the guest). An atom of Si (2.1 Å from the guest) lies off the sites, or shares one.", "guest's nearest atoms' distances, Å": {"Ni": [2.05, 2.12, 2.12], "Si": [2.09, 2.34]}}}, "hops": [{"from": "A", "to": "B", "in which": "the guest moves 1.47 Å, an atom of Ni moves 1.44 Å and an atom of Si moves 1.43 Å", "top, eV": 1.37}, {"from": "B", "to": "C", "in which": "the guest moves 0.82 Å", "top, eV": 1.24}, {"from": "C", "to": "D", "in which": "the guest moves 2.37 Å and an atom of Si moves 1.73 Å", "top, eV": 1.47}, {"from": "D", "to": "C", "in which": "the guest moves 2.37 Å and an atom of Si moves 1.73 Å", "top, eV": 1.47}, {"from": "C", "to": "B", "in which": "the guest moves 0.82 Å", "top, eV": 1.24}, {"from": "B", "to": "A", "in which": "the guest moves 1.47 Å, an atom of Ni moves 1.44 Å and an atom of Si moves 1.43 Å", "top, eV": 1.37}]}, "notes_on_the_results": {"doubts": ["The fixed cell holds 0.26 eV of strain with the highest saddle of a further direction, and in a larger one its energy would probably be lower by half of that or more.", "At a limiting saddle it's mostly the host's atoms that move, so its prefactor assumes a quantum of 20 meV for them."]}, "run_times": ["a perfect crystal, relaxed in r²SCAN in VASP, 4 runs (1 to 8 atoms): 64 to 976 s each on 32 vCPUs (AMD EPYC, Intel Xeon).", "a perfect crystal, relaxed in PBEsol in VASP, 3 runs (1 to 8 atoms): 35 to 882 s each on 32 vCPUs (AMD EPYC, Intel Xeon).", "a perfect crystal, relaxed in RPBE in VASP, 3 runs (1 to 8 atoms): 33 to 1,000 s each on 32 vCPUs (AMD EPYC, Intel Xeon).", "a perfect crystal, relaxed in r²SCAN+rVV10 in VASP, 3 runs (1 to 8 atoms): 77 to 1,468 s each on 32 vCPUs (AMD EPYC, Intel Xeon).", "a reference gas, relaxed in r²SCAN in VASP, with its vibrations, 3 runs (2 to 3 atoms): 197 to 384 s each on 16 vCPUs (AMD EPYC).", "a reference gas, relaxed in PBEsol in VASP, with its vibrations, 3 runs (2 to 3 atoms): 159 to 232 s each on 16 vCPUs (AMD EPYC).", "a reference gas, relaxed in RPBE in VASP, with its vibrations, 3 runs (2 to 3 atoms): 90 to 222 s each on 16 vCPUs (AMD EPYC, Intel Xeon).", "a reference gas, relaxed in r²SCAN+rVV10 in VASP, with its vibrations, 3 runs (2 to 3 atoms): 550 to 1,131 s each on 16 vCPUs (AMD EPYC, Intel Xeon).", "single points in r²SCAN and r²SCAN+rVV10 in VASP, with Bader charges by critic2, and r²SCAN's levels on the fine mesh, 8 runs (96 to 97 atoms): 2,913 to 5,726 s each on 32 vCPUs (AMD EPYC, Intel Xeon).", "a PBEsol single point in VASP, on the coarse mesh, 8 runs (96 to 97 atoms): 383 to 554 s each on 16 vCPUs (AMD EPYC, Intel Xeon).", "a RPBE single point in VASP, on the coarse mesh, 8 runs (96 to 97 atoms): 397 to 755 s each on 16 vCPUs (AMD EPYC, Intel Xeon).", "a search for forms and paths with the learned potential PET-MAD-S 1.6, which only proposes structures (97 atoms): 1,267 s on 8 vCPUs (AMD EPYC).", "a search for forms and paths with the learned potential PET-OMat-S 1.0, which only proposes structures (97 atoms): 706 s on 8 vCPUs (AMD EPYC).", "the choice of the next runs, with any further paths from the learned potential PET-MAD-S 1.6, 16 runs: 2 to 335 s each on 4 vCPUs (AMD EPYC, Intel Xeon).", "a r²SCAN single point in VASP, to screen a proposed structure, 78 runs (97 atoms): 379 to 1,461 s each on 16 vCPUs (AMD EPYC, Intel Xeon).", "a r²SCAN relaxation in VASP, with the guest's force constants (97 atoms): 1,173 s on 32 vCPUs (AMD EPYC).", "a r²SCAN search for a saddle in VASP, with the guest's force constants and a descent to its ends, 12 runs (97 atoms): 1,663 to 10,497 s each on 32 vCPUs (AMD EPYC, Intel Xeon).", "PBEsol single points in VASP, with and without spin, 2 runs (97 atoms): 1,282 to 2,052 s each on 16 vCPUs (AMD EPYC)."]}